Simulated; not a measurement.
{"property": "nucleation of a metal on a surface: a small cluster, flat against heaped", "metal": "Sb", "atoms": 2, "substrate": "Si(111), with one CH₃ on each top Si atom", "series": ["Sb clusters on Si(111), with one CH₃ on each top Si atom, by the number of atoms", "Clusters of 2 atoms on Si(111), with one CH₃ on each top Si atom, by the metal", "Clusters of 2 Sb atoms, by the substrate"], "slab": "The slab was cut from the bulk crystal, with 3 bilayers and an H-capped back. The lowest bilayer and its H are held. Its cell has 99 atoms. A cluster on top may be only metastable, and bindings can't be compared between metals here.", "method": "Plane-wave PAW DFT, with a dipole correction, a 2×2 k-mesh and 0.03 eV of Gaussian smearing, from which the energies are extrapolated to none. r²SCAN+rVV10 (cutoff 510 eV) chose the structures. PBEsol (510 eV) and rev-vdW-DF2 (510 eV) relaxed those again wherever they give a value, with no wider search. All are on r²SCAN+rVV10's lattice. HSE06+D3(BJ) (510 eV) gives single points on r²SCAN+rVV10's structures. In the DFT code each final energy had a search for lower electronic states with collinear spins, which doesn't try every magnetic order. There is no spin–orbit, zero-point or thermal term, and no vibrations were calculated. The free atom is in each method's lowest state, which needn't be the real atom's.", "search": "The learned potentials PET-MAD-S v1.6.0 and PET-OMat-S v1.0.0 (with D3) and a third one relaxed 350 random, grown and altered starts, and any that split or came within 4.3 Å of its periodic image was dropped. r²SCAN+rVV10 at 450 eV on a 1×1 k-mesh shifted off Γ began to relax 10 of their low structures, and went on with 6, of which 4 had the full settings. A potential also chose some of the relaxations' steps, but every structure here ends on DFT's own forces (at most 0.06 eV/Å, or 0.08 in the other relaxed methods).", "definitions": "A cluster is heaped if an atom sits on top of others, or stands over 1.2 Å above one and clearly further from the slab, so an upright one counts. Any other is called flat, and can be tilted, puckered or even three-dimensional. Either may be a saddle. One under which a bond of the slab has parted counts apart, as reacted. Reactions, alloying and defects weren't searched for. But for their difference, the energies are of the lower of flat and heaped, and a positive binding is a gain.", "known_errors": "This method missed our own marks against measurements. In r²SCAN+rVV10, dimers' binding on metals had a median error of 47% (0.09 eV; always guessing the measured median gives 34%), too strong in 6 of 14, with the right sign in 10 of 11 changes over 0.1 eV. Lone atoms' binding, nearly all on metals, had a median error of 26% (0.53 eV; always guessing the measured median gives 15%), too strong in 21 of 26, with the right sign in 48 of 62 changes over 0.1 eV. Whether the flat cluster of six is the lower gave the observed wetting in 50 of 59 pairs, and wrongly said 'wets' in 9 and 'does not wet' in 0, while guessing that metals alone are wetted gets 50. No nitride, silica or passivated face was among these. A search of twice the effort from another seed, on 25 random pairs of this sort, ended over 0.1 eV lower for 8 of 129 structures and as much higher for 1 (by at most 1.2 eV, or 11% of that one's binding against free atoms). It found 6 forms that the first hadn't, and missed 3. With a denser mesh (and a metal one layer thicker) or a wider sheet, the binding per atom of 12 clusters of four against free atoms moved by at most 0.09 eV (2%). Heaped less flat moved by at most 0.11 eV (10% of its mean size), but for one case whose new search missed the lowest heap, by 2.0 eV.", "doubts": ["Some of these results are doubtful; see the notes after them."], "energies_eV": {"heaped less flat, for the whole cluster (positive if flat is lower)": {"r²SCAN+rVV10": 0.07, "PBEsol": 0.02, "rev-vdW-DF2": 0.07, "HSE06+D3(BJ)": 0.1}, "binding per atom, against lone adatoms": {"r²SCAN+rVV10": 1.39, "PBEsol": 1.74, "rev-vdW-DF2": 1.62, "HSE06+D3(BJ)": 1.36}, "binding of the last atom, against a lone adatom": {"r²SCAN+rVV10": 2.78, "PBEsol": 3.48, "rev-vdW-DF2": 3.25, "HSE06+D3(BJ)": 2.72}, "binding per atom, against free atoms": {"r²SCAN+rVV10": 1.54, "PBEsol": 1.79, "rev-vdW-DF2": 1.78, "HSE06+D3(BJ)": 1.57}}, "agreement_on_the_sign": {"heaped less flat, for the whole cluster (positive if flat is lower)": "too close to tell, as a value is within 0.05 eV of zero", "binding per atom, against lone adatoms": "all 4 methods agree"}, "structures_in_r²SCAN+rVV10": {"surface_cell_ang": [[11.53, 0.0], [-5.77, 9.99]], "flat": {"shape": "a line", "raised_atoms": 0, "distances_between_neighbours_ang": [2.48], "each_atom's_nearest_in_the_slab_ang": ["H 3.42", "H 3.29"], "heights_over_the_clean_slab's_highest_atom_but_H_ang": [3.73, 3.52], "largest_move_of_a_slab_atom_but_H_ang": 0.01, "bader_charge_e": 0.02, "atoms'_Hirshfeld_moments_muB": [0.0, 0.0], "moment_of_the_cell_muB": 0.0, "highest_filled_and_lowest_empty_level_on_the_mesh_from_the_vacuum_eV": [-4.07, -3.52], "binding_within_the_cluster_lifted_off_and_frozen_eV": 2.83, "binding_of_that_frozen_cluster_to_the_slab_eV": 0.25, "distance_to_its_periodic_image_ang": 9.5, "atoms_from_its_middle_ang": ["Sb 0.01 1.24 0.10", "Sb -0.01 -1.24 -0.10"], "nearest_slab_atoms_ang": ["H 0.93 -1.39 -3.26", "H 0.63 1.23 -3.25", "H -1.29 -2.10 -3.25", "H -0.98 1.94 -3.25", "H -1.48 -0.34 -3.24"]}, "heaped": {"shape": "a line", "raised_atoms": 1, "distances_between_neighbours_ang": [2.48], "each_atom's_nearest_in_the_slab_ang": ["H 5.24", "H 3.32"], "heights_over_the_clean_slab's_highest_atom_but_H_ang": [5.6, 3.39], "largest_move_of_a_slab_atom_but_H_ang": 0.01, "bader_charge_e": 0.01, "atoms'_Hirshfeld_moments_muB": [0.0, 0.0], "moment_of_the_cell_muB": 0.0, "highest_filled_and_lowest_empty_level_on_the_mesh_from_the_vacuum_eV": [-4.02, -3.47], "binding_within_the_cluster_lifted_off_and_frozen_eV": 2.83, "binding_of_that_frozen_cluster_to_the_slab_eV": 0.18, "distance_to_its_periodic_image_ang": 10.7, "atoms_from_its_middle_ang": ["Sb -0.52 -0.21 1.11", "Sb 0.52 0.21 -1.11"], "nearest_slab_atoms_ang": ["H -0.88 0.09 -4.12", "H 1.54 -1.00 -4.11", "H 1.25 1.66 -4.11", "H -0.67 -1.66 -4.10", "H -0.37 2.35 -4.10"]}}, "states_in_HSE06+D3(BJ)": {"flat": {"moment_of_the_cell_muB": 0.0, "highest_filled_and_lowest_empty_level_on_the_mesh_from_the_vacuum_eV": [-4.33, -3.27]}, "heaped": {"moment_of_the_cell_muB": 0.0, "highest_filled_and_lowest_empty_level_on_the_mesh_from_the_vacuum_eV": [-4.3, -3.23]}, "clean slab": {"band_edges_from_the_vacuum_on_a_3x3_mesh_through_Gamma_eV": [-4.23, -2.56]}, "D3's_part_of_heaped_less_flat_which_can_jump_with_coordination_eV": 0.11}, "lone_adatom": {"binding_against_the_free_atom_eV": {"r²SCAN+rVV10": 0.14, "PBEsol": 0.05, "rev-vdW-DF2": 0.15, "HSE06+D3(BJ)": 0.21}, "in_r²SCAN+rVV10": {"each_atom's_nearest_in_the_slab_ang": ["H 3.42"], "heights_over_the_clean_slab's_highest_atom_but_H_ang": [3.44], "largest_move_of_a_slab_atom_but_H_ang": 0.01, "bader_charge_e": 0.02, "atoms'_Hirshfeld_moments_muB": [2.9], "moment_of_the_cell_muB": 3.0, "highest_filled_and_lowest_empty_level_on_the_mesh_from_the_vacuum_eV": [-4.03, -3.01]}}, "free_atom's_unpaired_electrons": {"r²SCAN+rVV10": 3.0, "PBEsol": 3.0, "rev-vdW-DF2": 3.0, "HSE06+D3(BJ)": 3.0}, "clean_slab_in_r²SCAN+rVV10": {"band_edges_from_the_vacuum_on_a_3x3_mesh_through_Gamma_eV": [-3.96, -2.72]}, "notes_on_the_results": {"doubts": ["The lone adatom is only metastable. A separate search found one that stretches or opens a bond of the surface, and is more strongly bound by 0.36 eV in PBEsol (88% of its binding) and 0.18 eV in rev-vdW-DF2 (55% of its binding)."]}, "run_times": ["relaxations with a learned potential, and not DFT, 6 runs (100 to 101 atoms): 1 to 8 s each on one shared H100.", "search for a cluster's structures on the learned potential PET-MAD-S v1.6.0, 2 runs (100 to 101 atoms): 108 to 664 s each on 8 vCPUs (AMD EPYC, Intel Xeon).", "search for a cluster's structures on the learned potential PET-OMat-S v1.0.0, 2 runs (100 to 101 atoms): 446 to 1,026 s each on 8 vCPUs (AMD EPYC).", "r²SCAN+rVV10 points of a first look at a cluster, in the DFT code, 6 runs (100 to 101 atoms): 67 to 165 s each on 8 vCPUs (AMD EPYC, AMD EPYC 9755, Intel Xeon).", "r²SCAN+rVV10 points of a first look at a cluster (first steps chosen on PET-MAD-S v1.6.0, corrected to them), in the DFT code, 6 runs (100 to 101 atoms): 84 to 362 s each on 8 vCPUs (AMD EPYC, AMD EPYC 9755, Intel Xeon).", "r²SCAN+rVV10 points of a first look at a cluster (first steps chosen on PET-OMat-S v1.0.0, corrected to them), in the DFT code, 6 runs (100 to 101 atoms): 82 to 208 s each on 8 vCPUs (AMD EPYC, AMD EPYC 9755, Intel Xeon).", "r²SCAN+rVV10 points that relax a cluster, with the search for lower states (first steps chosen on PET-MAD-S v1.6.0, corrected to them), in the DFT code, 2 runs (101 atoms): 160 to 244 s each on 16 vCPUs (AMD EPYC, Intel Xeon).", "r²SCAN+rVV10 points that relax a cluster, with the search for lower states, in the DFT code, 3 runs (100 to 101 atoms): 206 to 342 s each on 16 vCPUs (AMD EPYC, Intel Xeon).", "PBEsol points that relax a cluster, with the search for lower states (first steps chosen on PET-MAD-S v1.6.0, corrected to them), in the DFT code (101 atoms): 101 s on 16 vCPUs (AMD EPYC).", "rev-vdW-DF2 points that relax a cluster, with the search for lower states (first steps chosen on PET-MAD-S v1.6.0, corrected to them), in the DFT code (101 atoms): 141 s on 16 vCPUs (Intel Xeon).", "HSE06+D3(BJ) single point of a cluster on its slab, with the search for lower states, in the DFT code, 2 runs (101 atoms): 585 to 1,236 s each on 32 vCPUs (Intel Xeon).", "r²SCAN+rVV10 single points of a cluster lifted off its slab, with the search for lower states, in the DFT code, 2 runs (2 atoms): 75 to 121 s each on 8 vCPUs (Intel Xeon).", "PBEsol points that relax a cluster, with the search for lower states, in the DFT code, 2 runs (100 to 101 atoms): 66 to 162 s each on 16 vCPUs (AMD EPYC).", "rev-vdW-DF2 points that relax a cluster, with the search for lower states, in the DFT code, 2 runs (100 to 101 atoms): 364 to 526 s each on 16 vCPUs (AMD EPYC 9755, Intel Xeon).", "r²SCAN+rVV10 relaxation of a clean slab (99 atoms): 93 s on 16 vCPUs (AMD EPYC).", "test of whether clusters break a slab's bonds, on the learned potential PET-MAD-S v1.6.0 (103 atoms): 271 s on 4 vCPUs (AMD EPYC).", "test of whether clusters break a slab's bonds, on the learned potential PET-OMat-S v1.0.0 (103 atoms): 408 s on 4 vCPUs (AMD EPYC).", "drawing of a cluster's random starts, 14 runs (100 to 105 atoms): 3 to 5 s each on 4 vCPUs (AMD EPYC, Intel Xeon).", "r²SCAN+rVV10 points that relax a cluster (first steps chosen on PET-OMat-S v1.0.0, corrected to them), in the DFT code, 3 runs (100 atoms): 75 to 195 s each on 8 vCPUs (Intel Xeon).", "r²SCAN+rVV10 points that relax a cluster, with the search for lower states (first steps chosen on PET-OMat-S v1.0.0, corrected to them), in the DFT code (100 atoms): 601 s on 16 vCPUs (AMD EPYC 9755).", "PBEsol relaxation of a clean slab, 2 runs (99 atoms): 16 to 75 s each on 16 vCPUs (AMD EPYC).", "rev-vdW-DF2 relaxation of a clean slab, 2 runs (99 atoms): 27 to 80 s each on 16 vCPUs (AMD EPYC).", "HSE06+D3(BJ) single point of a cluster on its slab, with the search for lower states, in the DFT code (100 atoms): 40 s on one H100.", "r²SCAN+rVV10 single point of a clean slab, with the search for lower states, in the DFT code (99 atoms): 90 s on 16 vCPUs (AMD EPYC).", "r²SCAN+rVV10 states of a free atom in the DFT code (1 atoms): 122 s on 8 vCPUs (AMD EPYC).", "r²SCAN+rVV10 single point of a clean slab, for its band edges, in the DFT code (99 atoms): 9 s on one H200.", "PBEsol single point of a clean slab, with the search for lower states, in the DFT code (99 atoms): 69 s on 16 vCPUs (AMD EPYC).", "PBEsol states of a free atom in the DFT code (1 atoms): 46 s on 8 vCPUs (Intel Xeon).", "rev-vdW-DF2 single point of a clean slab, with the search for lower states, in the DFT code (99 atoms): 63 s on 16 vCPUs (AMD EPYC).", "rev-vdW-DF2 states of a free atom in the DFT code (1 atoms): 109 s on 8 vCPUs (Intel Xeon).", "HSE06+D3(BJ) single point of a clean slab, with the search for lower states, in the DFT code (99 atoms): 29 s on one H100.", "HSE06+D3(BJ) states of a free atom in the DFT code (1 atoms): 38 s on 8 vCPUs (Intel Xeon).", "HSE06+D3(BJ) single point of a clean slab, for its band edges, in the DFT code (99 atoms): 12 s on one H200."]}